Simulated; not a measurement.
{"material": "Cmcm Sr₃Sn₂O₇(100) on F-43m SiGe(110)", "family": "junctions of semiconductors and insulators", "design": {"substrate": "SiGe", "film": "Sr3Sn2O7", "fit": 1}, "method": "One abrupt interface between two stoichiometric slabs in vacuum, at 0 K, with the film strained to the substrate. Indices are on the axes of each space group's standard setting. Each crystal was relaxed beforehand in r²SCAN+rVV10 in VASP. The learned potential PET-MAD ranked its faces and endings, and with D3 chose the arrangement, and but for magnetic metals and some other magnets set the film's thinning and inner displacements and each slab's far face, which DFT holds as they are. r²SCAN+rVV10 in our DFT code (PAW, 480 eV, dipole correction) relaxed up to 6 Å on each side of the interface, and the same atoms of each slab alone, for up to three pairs of endings. The values are those of the pair with the highest work of separation less the cost of its two cuts, which is the potential's less what the bare slabs gain in DFT. Band edges are those of the unstrained bulk crystals in HSE06, plus any spin–orbit shift from r²SCAN in VASP, lined up by the atoms' potentials in each slab's middle, and followed to the interface along any field there.", "check_against_measurements": {"summary": "The valence offsets were compared with published measurements on 103 pairs, whatever face was measured, and the conduction offsets on 40, many of them derived from measured gaps. They were 0.91 and 0.93 eV off (root mean square). Half of the valence offsets were within 0.38 eV, but 19 missed by over 1 eV, and the worst by 3.9 eV. Sorted afterwards, those with a face that is said to be made neutral by a partly filled plane, or with a warning of a field, did no better than predicting no change, and those with a gap of over 6 eV were about 1.2 eV off. The work and the dipole are unchecked. About a fifth of the library was added after this comparison: most of its magnets, ordered alloys and semimetals, every crystal of over 24 atoms, and those with Pr, Nd or a noble gas.", "properties": {"valence offset": {"bar": "missed, with a mean error in a change of 0.92 eV, against a bar of 0.35 and 1.76 for predicting no change", "least_change_taken_as_resolved": "0.95 eV"}, "conduction offset": {"bar": "missed, with a mean error in a change of 0.70 eV, against a bar of 0.35 and 1.42 for predicting no change", "least_change_taken_as_resolved": "0.95 eV"}}}, "known_limit": "Our DFT code often warns that a k-mesh, which is shifted off Γ, lacks the crystal's symmetry. For 107 bulk crystals with that warning, the HSE06 gaps were within 0.1 eV of VASP's. Its effect on the slabs is untested.", "warnings": ["Nothing tests how far the two crystals would react in time, or whether this interface could be grown. Other faces, endings or oxygen contents can give very different values."], "caution": "Some of these results are doubtful; see the notes after them.", "substrate": {"formula": "SiGe", "space_group": "F-43m", "lattice_lengths_A": [5.53, 5.53, 5.53], "face": "(110)", "cells_in_the_ending": 1, "outer_planes_before_relaxing": "SiGe, SiGe at 2.0 Å", "on_the_relaxed_bare_face": "each element's outermost atom lies at a depth of 0.0 Å for Ge and 0.8 Å for Si", "hse06_gap_eV": 1.01, "r2scan_rvv10_gap_without_spin_orbit_coupling_eV": 0.72, "spin_orbit_coupling_included": true, "bare_ionisation_energy_eV": 5.11, "bare_electron_affinity_eV": 4.1}, "film": {"formula": "Sr3Sn2O7", "space_group": "Cmcm", "lattice_lengths_A": [20.533, 5.791, 5.709], "face": "(100)", "cells_in_the_ending": 1, "outer_planes_before_relaxing": "Sr₂O₂, Sn₂O₂ at 1.9 Å, O₂ at 2.3 Å", "on_the_relaxed_bare_face": "each element's outermost atom lies at a depth of 0.0 Å for O, 0.2 Å for Sr and 2.0 Å for Sn", "note": "The lattice lengths are the unstrained crystal's, and the bare levels the strained film's.", "hse06_gap_eV": 4.13, "r2scan_rvv10_gap_without_spin_orbit_coupling_eV": 3.16, "spin_orbit_coupling_included": true, "bare_ionisation_energy_eV": 5.19, "bare_electron_affinity_eV": 1.06}, "fit": "2 cells of Sr₃Sn₂O₇(100) on 3 of SiGe(110), with [001] along [001], in 64.9 Å² and 174 atoms; the film is strained by +1.3% and −3.1% in the plane and +0.7% along its normal", "values": {"valence_offset_eV": -3.12, "conduction_offset_eV": 0.0, "work_of_separation_J_per_m2": 0.89, "shortest_distance_across_A": 1.61, "interface_dipole_eV": -3.03, "alignment": "between types I and II, as the two conduction edges are nearly level"}, "standard_errors": {}, "definitions": {"valence_offset_eV": "The film's valence edge less the substrate's.", "conduction_offset_eV": "The film's conduction edge less the substrate's.", "work_of_separation_J_per_m2": "The energy to part the interface into two relaxed slabs, with the film still strained.", "shortest_distance_across_A": "The shortest distance between an atom of the substrate and one of the film.", "interface_dipole_eV": "How far joining raises the film's levels against the substrate's, from where a common vacuum level puts them."}, "search": ["the learned potential PET-MAD, with D3's dispersion, relaxed 32 placings, and has a work of separation of 1.12 J/m² for this one", "SiGe ends, before relaxing and in one cell of its face, in SiGe, SiGe at 2.0 Å", "Sr₃Sn₂O₇ ends, before relaxing and in one cell of its face, in Sr₂O₂, Sn₂O₂ at 1.9 Å, O₂ at 2.3 Å", "the far face of SiGe, away from the interface, is capped with hydrogen, which the count of atoms includes"], "other_endings": [], "bonding": "shortest distance across 1.61 Å (O–Si, the film's atom first); contacts within 1.17 times their covalent radii and 0.7 Å of both atoms' shortest: O–Si 3.1 per nm² at 1.61–1.64 Å, Sr–Ge 7.7 per nm² at 3.17–3.68 Å, Sr–Si 1.5 per nm² at 3.37 Å", "structure": {"cell_A": [[0.0, 5.53, 0.0], [-11.732, 0.0, 0.0], [0.0, 0.0, 57.6]], "symbols": "Ge Si Ge Si Ge Si Ge Si Ge Si Ge Si Ge Si Ge Si Ge Si Ge Si Ge Si Ge Si H H Ge Si Ge Si Ge Si Ge Si Ge Si Ge Si Ge Si Ge Si Ge Si Ge Si Ge Si Ge Si H H Ge Si Ge Si Ge Si Ge Si Ge Si Ge Si Ge Si Ge Si Ge Si Ge Si Ge Si Ge Si H H O O Sr Sr O O Sn Sn O O Sr Sr O O O O Sn Sn O O Sr Sr O O O O Sr Sr O O Sn Sn O O Sr Sr O O O O Sn Sn O O Sr Sr O O O O Sr Sr O O Sn Sn O O Sr Sr O O O O Sn Sn O O Sr Sr O O O O Sr Sr O O Sn Sn O O Sr Sr O O O O Sn Sn O O Sr Sr O O", "substrate_atoms": 78, "positions_from_the_learned_potential_A": [[-5.86, 2.75, 8.09], [-3.9, 1.4, 8.08], [-7.81, 0.0, 10.01], [-5.86, 4.15, 10.01], [-5.86, 2.77, 11.97], [-7.82, 1.38, 11.97], [-7.82, 0.0, 13.92], [-5.87, 4.15, 13.92], [-5.87, 2.77, 15.88], [-7.82, 1.38, 15.88], [-7.82, 5.53, 17.83], [-5.87, 4.15, 17.83], [-5.87, 2.77, 19.79], [-7.82, 1.38, 19.79], [-7.82, 0.0, 21.74], [-5.87, 4.15, 21.74], [-5.87, 2.77, 23.7], [-7.82, 1.38, 23.7], [-7.81, 0.02, 25.67], [-5.88, 4.12, 25.72], [-5.86, 2.81, 27.76], [-7.81, 1.4, 27.65], [-7.82, 5.43, 29.45], [-5.73, 4.25, 29.77], [-5.86, 3.64, 6.84], [-3.9, 0.52, 6.87], [-1.95, 2.75, 8.09], [-11.72, 1.4, 8.08], [-3.9, 0.0, 10.01], [-1.95, 4.15, 10.01], [-1.95, 2.77, 11.97], [-3.91, 1.38, 11.97], [-3.91, 0.0, 13.92], [-1.96, 4.15, 13.92], [-1.96, 2.77, 15.88], [-3.91, 1.38, 15.88], [-3.91, 5.53, 17.83], [-1.96, 4.15, 17.83], [-1.96, 2.77, 19.79], [-3.91, 1.38, 19.79], [-3.91, 0.0, 21.74], [-1.96, 4.15, 21.74], [-1.96, 2.77, 23.7], [-3.91, 1.38, 23.7], [-3.94, 5.52, 25.66], [-1.96, 4.16, 25.62], [-1.98, 2.68, 27.5], [-3.95, 1.35, 27.63], [-3.83, 0.18, 29.7], [-1.99, 4.44, 29.02], [-1.95, 3.64, 6.84], [-11.72, 0.52, 6.87], [-9.77, 2.75, 8.09], [-7.81, 1.4, 8.08], [-11.72, 0.0, 10.01], [-9.77, 4.15, 10.01], [-9.77, 2.77, 11.97], [-11.73, 1.38, 11.97], [0.0, 0.0, 13.92], [-9.78, 4.15, 13.92], [-9.78, 2.77, 15.88], [0.0, 1.38, 15.88], [0.0, 5.53, 17.83], [-9.78, 4.15, 17.83], [-9.78, 2.77, 19.79], [0.0, 1.38, 19.79], [0.0, 0.0, 21.74], [-9.78, 4.15, 21.74], [-9.78, 2.77, 23.7], [0.0, 1.38, 23.7], [-11.72, 5.52, 25.64], [-9.76, 4.14, 25.68], [-9.78, 2.76, 27.65], [-11.73, 1.36, 27.61], [-0.07, 0.07, 29.6], [-9.89, 4.18, 29.61], [-9.77, 3.64, 6.84], [-7.81, 0.52, 6.87], [-4.58, 1.35, 50.76], [-2.35, 4.1, 50.76], [-2.11, 1.35, 50.56], [-4.8, 4.11, 50.56], [-6.4, 2.72, 49.01], [-6.39, 5.49, 49.03], [-4.94, 1.34, 48.75], [-1.99, 4.11, 48.75], [-3.46, 2.73, 48.42], [-3.46, 5.5, 48.43], [-4.92, 4.11, 46.72], [-2.0, 1.35, 46.71], [-1.58, 4.11, 46.72], [-5.34, 1.34, 46.72], [-3.46, 2.73, 45.01], [-3.46, 5.49, 45.01], [-1.99, 4.11, 44.7], [-4.93, 1.34, 44.7], [-6.39, 2.73, 44.44], [-6.4, 5.5, 44.44], [-4.86, 4.11, 42.86], [-2.07, 1.35, 42.86], [-2.32, 4.11, 42.66], [-4.6, 1.35, 42.66], [-1.67, 1.35, 40.46], [-5.25, 4.11, 40.46], [-5.0, 1.35, 40.27], [-1.92, 4.11, 40.27], [-3.46, 2.73, 38.68], [-3.46, 5.49, 38.69], [-2.0, 1.34, 38.42], [-4.92, 4.11, 38.42], [-6.4, 2.73, 38.12], [-6.39, 5.49, 38.12], [-2.0, 4.1, 36.46], [-4.99, 1.36, 36.39], [-4.51, 4.1, 36.38], [-2.47, 1.23, 36.28], [-0.44, 2.6, 35.02], [-0.78, 5.21, 34.29], [-4.91, 4.15, 34.42], [-1.99, 1.41, 34.26], [-3.51, 2.83, 33.88], [-3.64, 0.07, 33.74], [-2.07, 4.2, 32.26], [-5.24, 1.45, 32.27], [-5.69, 3.65, 31.31], [-1.31, 1.87, 32.45], [-10.44, 1.35, 50.76], [-8.21, 4.1, 50.76], [-7.98, 1.35, 50.56], [-10.67, 4.11, 50.56], [-0.53, 2.72, 49.01], [-0.53, 5.49, 49.03], [-10.8, 1.34, 48.75], [-7.85, 4.11, 48.75], [-9.33, 2.73, 48.42], [-9.32, 5.5, 48.43], [-10.78, 4.11, 46.72], [-7.87, 1.35, 46.71], [-7.45, 4.11, 46.72], [-11.21, 1.34, 46.72], [-9.33, 2.73, 45.01], [-9.33, 5.49, 45.01], [-7.86, 4.11, 44.7], [-10.8, 1.34, 44.7], [-0.53, 2.73, 44.44], [-0.53, 5.5, 44.44], [-10.72, 4.11, 42.86], [-7.93, 1.35, 42.86], [-8.19, 4.11, 42.66], [-10.47, 1.35, 42.66], [-7.54, 1.35, 40.46], [-11.12, 4.11, 40.46], [-10.87, 1.35, 40.27], [-7.79, 4.11, 40.27], [-9.33, 2.73, 38.68], [-9.33, 5.49, 38.69], [-7.86, 1.34, 38.42], [-10.79, 4.11, 38.42], [-0.53, 2.73, 38.12], [-0.53, 5.49, 38.12], [-7.8, 4.09, 36.41], [-10.73, 1.33, 36.52], [-10.31, 4.25, 36.44], [-8.21, 1.37, 36.33], [-6.38, 2.74, 34.44], [-6.44, 5.45, 34.6], [-10.86, 4.06, 34.54], [-7.96, 1.31, 34.29], [-9.41, 2.77, 34.04], [-9.56, 5.5, 33.98], [-7.94, 4.04, 32.36], [-10.62, 1.41, 32.14], [-9.93, 3.45, 31.07], [-7.71, 1.21, 32.32]], "relaxed_positions_A": [[-5.86, 2.75, 8.09], [-3.9, 1.4, 8.08], [-7.81, 0.0, 10.01], [-5.86, 4.15, 10.01], [-5.86, 2.77, 11.97], [-7.82, 1.38, 11.97], [-7.82, 0.0, 13.92], [-5.87, 4.15, 13.92], [-5.87, 2.77, 15.88], [-7.82, 1.38, 15.88], [-7.82, 5.53, 17.83], [-5.87, 4.15, 17.83], [-5.87, 2.77, 19.79], [-7.82, 1.38, 19.79], [-7.82, 0.0, 21.74], [-5.87, 4.15, 21.74], [-5.87, 2.77, 23.7], [-7.82, 1.38, 23.7], [-7.8, -0.01, 25.64], [-5.85, 4.12, 25.71], [-5.86, 2.82, 27.76], [-7.79, 1.39, 27.6], [-7.8, 5.3, 29.28], [-5.69, 4.27, 29.77], [-5.86, 3.64, 6.84], [-3.9, 0.52, 6.87], [-1.95, 2.75, 8.09], [-11.72, 1.4, 8.08], [-3.9, 0.0, 10.01], [-1.95, 4.15, 10.01], [-1.95, 2.77, 11.97], [-3.91, 1.38, 11.97], [-3.91, 0.0, 13.92], [-1.96, 4.15, 13.92], [-1.96, 2.77, 15.88], [-3.91, 1.38, 15.88], [-3.91, 5.53, 17.83], [-1.96, 4.15, 17.83], [-1.96, 2.77, 19.79], [-3.91, 1.38, 19.79], [-3.91, 0.0, 21.74], [-1.96, 4.15, 21.74], [-1.96, 2.77, 23.7], [-3.91, 1.38, 23.7], [-3.92, 5.53, 25.66], [-1.95, 4.16, 25.64], [-1.95, 2.68, 27.55], [-3.92, 1.36, 27.64], [-3.8, 0.21, 29.73], [-1.93, 4.5, 29.03], [-1.95, 3.64, 6.84], [-11.72, 0.52, 6.87], [-9.77, 2.75, 8.09], [-7.81, 1.4, 8.08], [-11.72, 0.0, 10.01], [-9.77, 4.15, 10.01], [-9.77, 2.77, 11.97], [-11.73, 1.38, 11.97], [0.0, 0.0, 13.92], [-9.78, 4.15, 13.92], [-9.78, 2.77, 15.88], [0.0, 1.38, 15.88], [0.0, 5.53, 17.83], [-9.78, 4.15, 17.83], [-9.78, 2.77, 19.79], [0.0, 1.38, 19.79], [0.0, 0.0, 21.74], [-9.78, 4.15, 21.74], [-9.78, 2.77, 23.7], [0.0, 1.38, 23.7], [-11.72, 5.53, 25.66], [-9.76, 4.15, 25.66], [-9.75, 2.75, 27.6], [-11.71, 1.34, 27.64], [0.02, 0.07, 29.69], [-9.86, 4.1, 29.58], [-9.77, 3.64, 6.84], [-7.81, 0.52, 6.87], [-4.69, 1.35, 50.77], [-2.46, 4.1, 50.77], [-2.23, 1.35, 50.57], [-4.92, 4.1, 50.57], [-6.51, 2.72, 49.03], [-6.51, 5.49, 49.04], [-5.05, 1.34, 48.77], [-2.1, 4.11, 48.76], [-3.58, 2.73, 48.44], [-3.57, 5.49, 48.44], [-5.03, 4.11, 46.73], [-2.12, 1.35, 46.73], [-1.7, 4.11, 46.74], [-5.45, 1.34, 46.74], [-3.57, 2.73, 45.02], [-3.58, 5.49, 45.02], [-2.1, 4.11, 44.71], [-5.05, 1.34, 44.71], [-6.51, 2.73, 44.45], [-6.51, 5.49, 44.45], [-4.97, 4.11, 42.87], [-2.18, 1.35, 42.87], [-2.44, 4.11, 42.68], [-4.71, 1.35, 42.68], [-1.78, 1.35, 40.48], [-5.37, 4.1, 40.48], [-5.11, 1.35, 40.28], [-2.04, 4.11, 40.28], [-3.58, 2.73, 38.7], [-3.57, 5.49, 38.7], [-2.11, 1.34, 38.44], [-5.04, 4.11, 38.44], [-6.51, 2.73, 38.13], [-6.51, 5.49, 38.13], [-2.05, 4.07, 36.45], [-5.11, 1.34, 36.42], [-4.6, 4.14, 36.43], [-2.62, 1.33, 36.37], [-0.54, 2.56, 34.95], [-1.01, 5.26, 34.55], [-5.0, 4.16, 34.49], [-2.12, 1.42, 34.33], [-3.5, 2.94, 33.97], [-3.83, 0.14, 33.84], [-2.09, 4.24, 32.39], [-5.25, 1.48, 32.29], [-5.71, 3.67, 31.3], [-1.57, 1.7, 32.44], [-10.55, 1.35, 50.77], [-8.33, 4.1, 50.77], [-8.09, 1.35, 50.57], [-10.78, 4.1, 50.57], [-0.64, 2.72, 49.03], [-0.64, 5.49, 49.04], [-10.91, 1.34, 48.77], [-7.97, 4.11, 48.76], [-9.44, 2.73, 48.44], [-9.44, 5.49, 48.44], [-10.9, 4.11, 46.73], [-7.98, 1.35, 46.73], [-7.56, 4.11, 46.74], [-11.32, 1.34, 46.74], [-9.44, 2.73, 45.02], [-9.44, 5.49, 45.02], [-7.97, 4.11, 44.71], [-10.91, 1.34, 44.71], [-0.64, 2.73, 44.45], [-0.64, 5.49, 44.45], [-10.83, 4.11, 42.87], [-8.05, 1.35, 42.87], [-8.3, 4.11, 42.68], [-10.58, 1.35, 42.68], [-7.65, 1.35, 40.48], [-11.23, 4.1, 40.48], [-10.98, 1.35, 40.28], [-7.9, 4.11, 40.28], [-9.44, 2.73, 38.7], [-9.44, 5.49, 38.7], [-7.98, 1.34, 38.44], [-10.9, 4.11, 38.44], [-0.64, 2.73, 38.13], [-0.64, 5.49, 38.13], [-8.04, 4.07, 36.38], [-10.83, 1.31, 36.43], [-10.54, 4.2, 36.41], [-8.26, 1.38, 36.39], [-6.27, 2.59, 34.44], [-6.64, 5.31, 34.65], [-10.97, 4.12, 34.38], [-7.99, 1.33, 34.32], [-9.19, 2.98, 34.2], [-9.72, 5.76, 34.2], [-7.97, 4.1, 32.36], [-10.84, 1.57, 32.34], [-9.81, 3.27, 30.97], [-7.69, 1.14, 32.35]], "largest_force_eV_per_A": 0.045}, "notes_on_the_results": {"warnings": ["Alone, the slab of SiGe has states deep in its gap, as a face that isn't fully reconstructed does. Its bare levels, the dipole and the work may therefore be far from a real surface's, and so may the line-up where the crystals hardly bond.", "The joined cell has next to no gap in r²SCAN, so the offsets depend on how the states there are filled.", "The joined cell has rearranged, moving an atom of O in Sr₃Sn₂O₇ by 2.1 Å, and another search could end elsewhere.", "The crystals have begun to react or mix, and the values include that. These atoms have lost at least half of their shortest bonds to their own crystal, and are bonded to the other: 2 O of Sr₃Sn₂O₇ (from Sn to Si)."]}, "run_times": ["structure search with the learned potential PET-MAD and D3 (174 atoms): 387 s on 16 vCPUs (AMD EPYC).", "r²SCAN+rVV10 potentials and edges of a bulk crystal in our DFT code, 2 runs (2 to 24 atoms): 3 to 11 s each on 16 vCPUs (AMD EPYC).", "HSE06 band edges of a bulk crystal in our DFT code (2 atoms): 4 s on 16 vCPUs (AMD EPYC).", "HSE06 band edges of a bulk crystal in our DFT code (24 atoms): 8 s on 60 vCPUs (AMD EPYC).", "r²SCAN+rVV10 relaxation of a slab in our DFT code, 3 runs (78 to 174 atoms): 78 to 2,846 s each on 16 vCPUs (Intel Xeon).", "r²SCAN+rVV10 single point of a slab in our DFT code, 3 runs (78 to 174 atoms): 61 to 427 s each on 16 vCPUs (Intel Xeon)."]}